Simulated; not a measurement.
{"series": "Selective deposition: MoO₂Cl₂ [dichlorodioxomolybdenum] on a layer of SiMe₂(nOct)(NMe₂) [(dimethylamino)dimethyl(octyl)silane] on each surface", "what_changes": "the surface", "about": "These values are gathered from the members' own records, and the series may have further members that aren't given here. A pair of members is compared in the methods that have both. The methods disagree on it if two put it in opposite orders, each by more than any stated margin, and it's otherwise too close to tell if one is within that margin. Signs are counted likewise. A percentage is null where the mean size is within the margin. Agreement between methods doesn't show that they're right.", "quantities": [{"quantity": "the whole precursor's adsorption energy on the full layer, in eV", "methods_and_checks": ["Plane-wave PAW DFT on slabs in the DFT code. Learned potentials proposed the structures, r²SCAN+rVV10 converged them, and any other method is a single point on those. Energies have no zero-point terms. Each member has the fastest of its searched reactions, by transition-state theory at 250 °C and 10 Pa, so the sort can change along the series. A product can fall back until its by-product leaves, or until a further step uses it up, which is assumed to take a second. An H atom that splits off an arriving molecule on a metal is assumed not to return. The layer is one packing in a small periodic cell, on an ideal slab, and a missing molecule repeats in every cell. A real layer has a range of gaps, and boundaries and dirt, and can spread aside to make room. A co-reactant can also change it, as by hydrolysing a silane's remaining ligands. So these numbers don't say whether a real film grows. No barrier in a layer has been checked against a measurement. Forty cases on layers were searched again, from another seed and with twice the effort. In r²SCAN+rVV10, 76 bound states moved by 0.06 eV on average (5% of the binding), and three were lower by 0.2 to 0.9 eV. 126 reactions' tops moved by 0.15 eV (13% of their mean distance from the gas's level): 12 were lower by 0.2 to 1.3 eV, and 14 higher by 0.2 to 1.0. So the fastest rate at 250 °C moved over a hundredfold on 17 of 75 faces. Both searches share their potentials and their rules for sites, and can miss the same path. These are calculated steps on ideal slabs, and no forecast of whether or where a film grows, even where the methods agree. A rule that we built on such steps called 22 of 50 published cases of selective deposition rightly (44%), where always saying “no selectivity” gets 25."], "members": [{"member": "amorphous Al₂O₃ with 7.2 OH per nm²", "r²SCAN+rVV10": -0.63, "rev-vdW-DF2": -0.58, "optB88-vdW": -0.82, "HSE06-D3(BJ)": -0.76, "ωB97M-V": -0.66}, {"member": "amorphous SiO₂ with 4.1 OH per nm²", "r²SCAN+rVV10": -0.67, "rev-vdW-DF2": -0.58, "optB88-vdW": -0.84, "HSE06-D3(BJ)": -0.8, "ωB97M-V": -0.73}]}, {"quantity": "the energy of the fastest reaction's top on the full layer, from the reactants, in eV", "methods_and_checks": ["Plane-wave PAW DFT on slabs in the DFT code. Learned potentials proposed the structures, r²SCAN+rVV10 converged them, and any other method is a single point on those. Energies have no zero-point terms. Each member has the fastest of its searched reactions, by transition-state theory at 250 °C and 10 Pa, so the sort can change along the series. A product can fall back until its by-product leaves, or until a further step uses it up, which is assumed to take a second. An H atom that splits off an arriving molecule on a metal is assumed not to return. The layer is one packing in a small periodic cell, on an ideal slab, and a missing molecule repeats in every cell. A real layer has a range of gaps, and boundaries and dirt, and can spread aside to make room. A co-reactant can also change it, as by hydrolysing a silane's remaining ligands. So these numbers don't say whether a real film grows. No barrier in a layer has been checked against a measurement. Forty cases on layers were searched again, from another seed and with twice the effort. In r²SCAN+rVV10, 76 bound states moved by 0.06 eV on average (5% of the binding), and three were lower by 0.2 to 0.9 eV. 126 reactions' tops moved by 0.15 eV (13% of their mean distance from the gas's level): 12 were lower by 0.2 to 1.3 eV, and 14 higher by 0.2 to 1.0. So the fastest rate at 250 °C moved over a hundredfold on 17 of 75 faces. Both searches share their potentials and their rules for sites, and can miss the same path. These are calculated steps on ideal slabs, and no forecast of whether or where a film grows, even where the methods agree. A rule that we built on such steps called 22 of 50 published cases of selective deposition rightly (44%), where always saying “no selectivity” gets 25."], "members": [{"member": "amorphous Al₂O₃ with 7.2 OH per nm²", "note": "O–H* + MoO₂Cl₂ → O–MoO₂Cl* + HCl. Somewhere on its path other bonds changed too, or an inhibitor was pushed up.", "r²SCAN+rVV10": 0.71, "rev-vdW-DF2": 0.95, "optB88-vdW": 0.75, "HSE06-D3(BJ)": 0.64, "ωB97M-V": 0.63}, {"member": "amorphous SiO₂ with 4.1 OH per nm²", "note": "O–H* + MoO₂Cl₂ → O–MoO₂Cl* + HCl.", "r²SCAN+rVV10": 1.37, "rev-vdW-DF2": 1.74, "optB88-vdW": 1.54, "HSE06-D3(BJ)": 1.42, "ωB97M-V": 1.34}]}, {"quantity": "the whole precursor's adsorption energy on the layer with one molecule missing, in eV", "methods_and_checks": ["Plane-wave PAW DFT on slabs in the DFT code. Learned potentials proposed the structures, r²SCAN+rVV10 converged them, and any other method is a single point on those. Energies have no zero-point terms. Each member has the fastest of its searched reactions, by transition-state theory at 250 °C and 10 Pa, so the sort can change along the series. A product can fall back until its by-product leaves, or until a further step uses it up, which is assumed to take a second. An H atom that splits off an arriving molecule on a metal is assumed not to return. The layer is one packing in a small periodic cell, on an ideal slab, and a missing molecule repeats in every cell. A real layer has a range of gaps, and boundaries and dirt, and can spread aside to make room. A co-reactant can also change it, as by hydrolysing a silane's remaining ligands. So these numbers don't say whether a real film grows. No barrier in a layer has been checked against a measurement. Forty cases on layers were searched again, from another seed and with twice the effort. In r²SCAN+rVV10, 76 bound states moved by 0.06 eV on average (5% of the binding), and three were lower by 0.2 to 0.9 eV. 126 reactions' tops moved by 0.15 eV (13% of their mean distance from the gas's level): 12 were lower by 0.2 to 1.3 eV, and 14 higher by 0.2 to 1.0. So the fastest rate at 250 °C moved over a hundredfold on 17 of 75 faces. Both searches share their potentials and their rules for sites, and can miss the same path. These are calculated steps on ideal slabs, and no forecast of whether or where a film grows, even where the methods agree. A rule that we built on such steps called 22 of 50 published cases of selective deposition rightly (44%), where always saying “no selectivity” gets 25."], "members": [{"member": "amorphous Al₂O₃ with 7.2 OH per nm²", "note": "It binds more strongly beyond a barrier to its entry.", "r²SCAN+rVV10": -0.52, "rev-vdW-DF2": -0.45, "optB88-vdW": -0.67, "HSE06-D3(BJ)": -0.64, "ωB97M-V": -0.54}, {"member": "amorphous SiO₂ with 4.1 OH per nm²", "r²SCAN+rVV10": -0.62, "rev-vdW-DF2": -0.49, "optB88-vdW": -0.73, "HSE06-D3(BJ)": -0.77, "ωB97M-V": -0.68}]}, {"quantity": "the energy of the fastest reaction's top on the layer with one molecule missing, from the reactants, in eV", "methods_and_checks": ["Plane-wave PAW DFT on slabs in the DFT code. Learned potentials proposed the structures, r²SCAN+rVV10 converged them, and any other method is a single point on those. Energies have no zero-point terms. Each member has the fastest of its searched reactions, by transition-state theory at 250 °C and 10 Pa, so the sort can change along the series. A product can fall back until its by-product leaves, or until a further step uses it up, which is assumed to take a second. An H atom that splits off an arriving molecule on a metal is assumed not to return. The layer is one packing in a small periodic cell, on an ideal slab, and a missing molecule repeats in every cell. A real layer has a range of gaps, and boundaries and dirt, and can spread aside to make room. A co-reactant can also change it, as by hydrolysing a silane's remaining ligands. So these numbers don't say whether a real film grows. No barrier in a layer has been checked against a measurement. Forty cases on layers were searched again, from another seed and with twice the effort. In r²SCAN+rVV10, 76 bound states moved by 0.06 eV on average (5% of the binding), and three were lower by 0.2 to 0.9 eV. 126 reactions' tops moved by 0.15 eV (13% of their mean distance from the gas's level): 12 were lower by 0.2 to 1.3 eV, and 14 higher by 0.2 to 1.0. So the fastest rate at 250 °C moved over a hundredfold on 17 of 75 faces. Both searches share their potentials and their rules for sites, and can miss the same path. These are calculated steps on ideal slabs, and no forecast of whether or where a film grows, even where the methods agree. A rule that we built on such steps called 22 of 50 published cases of selective deposition rightly (44%), where always saying “no selectivity” gets 25."], "members": [{"member": "amorphous Al₂O₃ with 7.2 OH per nm²", "note": "O–H* + MoO₂Cl₂ → O–MoO₂Cl* + HCl. Its top is a constrained structure, and no saddle. Somewhere on its path other bonds changed too, or an inhibitor was pushed up.", "r²SCAN+rVV10": -0.39, "rev-vdW-DF2": -0.31, "optB88-vdW": -0.42, "HSE06-D3(BJ)": -0.51, "ωB97M-V": -0.39}, {"member": "amorphous SiO₂ with 4.1 OH per nm²", "note": "O–H* + MoO₂Cl₂ → O–MoO₂Cl* + HCl.", "r²SCAN+rVV10": 0.29, "rev-vdW-DF2": 0.42, "optB88-vdW": 0.24, "HSE06-D3(BJ)": 0.22, "ωB97M-V": 0.37}]}]}